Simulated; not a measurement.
{"property": "local vibrational modes of a defect", "host": "wurtzite GaN", "formula": "GaN", "defect": "N on a site of Ga", "symbol": "N_Ga", "charge": "+3", "space_group_of_the_host": "P6_3mc", "series": ["Local modes of an atom on a site of Ga in wurtzite GaN", "Local modes of N_Ga in wurtzite GaN, by charge", "Local modes of N_Ga(+3) across hosts"], "method": "Every value is calculated by DFT, and not measured, in the plane-wave PAW program VASP 6.6.1, and is in the meta-GGA r²SCAN unless it's under another method's name. The cell has 72 sites, on the lattice of r²SCAN in our DFT code, with one mean-value k-point, a cutoff of 500 eV and the PAW files Ga_d_GW and N_GW_new. Its charge has a uniform background, and its forces no correction for that. Each run began with a rough one in PBEsol, from neutral atoms, whose mismatch in charge can set off a BRMIX warning there. The form and spin that it starts from were the lowest at this charge in HSE06, in a search of many sites, shapes and spins in our DFT code, in which this charge is stable for some Fermi levels. That leaves out states whose carrier spreads into the host's bands. Such a search misses a lower form in about 4% of cases. r²SCAN relaxed that start, and moved the light atom (N#1) by ±0.02 Å along three axes. The other force constants began as the perfect supercell's in r²SCAN, with guessed springs for new bonds. Those that a local mode needs were then calculated, by further moves along it, until at least 95% of it lay along calculated moves. That analysis is by our own code. To compare methods, the screened hybrid HSE06 and the GGAs PBEsol and RPBE were each set to relax the defect in that cell, and to move it there along the highest of those modes, up to three (only the highest of a degenerate set), allowing for a small change in their shape. All keep that one lattice. Each method's own would change its values. There is no dispersion term, spin–orbit coupling, temperature or zero-point expansion of the lattice.", "lab_check": "For modes of heavier atoms, r²SCAN passed a check against 45 measured lines in semiconductors, with none in an oxide. It found no mode for one. Its harmonic values of the rest were 2.0% off on average and 9% at worst, and its changes between defects in one host were 8% off, with the right sign in 269 of the 270 that were over 3%. HSE06 was about 2% off, and PBEsol and RPBE 3 to 4% too low. Over both H and heavier atoms, 45 isotope shifts were 4.6% off. Most of the measured lines were read in abstracts, reviews and tables, and no mode in a gap of the host's bands was among them.", "known_error": "In 95 defects in oxides, nitrides and other crystals with wide gaps, a cell of about twice this size changed local modes by 0.5% on average and 2.6% at most, but for one that relaxed otherwise. A 2×2×2 k-mesh changed those of about 120 defects by 0.2% on average and 3% at most. Harder PAW files at 950 eV changed 115 defects' modes by 0.5% on average and 7% at most. Moving every atom changed three defects' by at most 0.2%. A mode near a band's edge can count as local in one cell and not in another, and one can be missed if it's weakly localised, above all in a gap, or if it lies mostly on a displaced neighbour. Under 1,000 cm⁻¹ HSE06's values, which come from its forces, are now and then rough. ", "definitions": "A local mode here lies outside the perfect crystal's phonon bands (over 1% above their top, or in a gap and 2.5% clear of them), and has at least 30% of its kinetic energy on the light atoms and their neighbours. The defect's other atoms may have modes of their own, which are given apart, and only where they were calculated and lie over 2% above the bands. The point group is that of the atoms within about 3 Å of the defect, to 0.05 Å. Modes that it makes degenerate are given as one, at their mean, since the cell's shape and its k-points can split them, and can lower the point group too. Wavenumbers are harmonic unless they're called anharmonic, and are for each element's commonest isotope. Whether a mode shows in infrared absorption or Raman scattering isn't calculated. A light atom's force constants and own wavenumbers are with every other atom held, along its three principal axes, and aren't lines of a spectrum. Its quartiles are those of the wavenumbers among which its kinetic energy along that axis is shared once all atoms move. Inside the host's bands these are rough, since they rest mostly on the perfect crystal's force constants, and are no sharp lines. A small v is a vacancy.", "notes": ["In the search this charge was not stable in r²SCAN, so it may not occur in equilibrium."], "structure_in_r²SCAN": {"shape": "One N lies 0.64 Å from a 4-fold site of Ga, with 3 N at 1.31 to 1.40 Å. Of the host's other atoms, these have drawn apart: Ga–N from 1.95 to 2.72 Å.", "point_group": "Cs", "atoms_Å": {"N#1": "0.000 0.000 0.000", "N#2": "0.238 0.139 1.285", "N#3": "0.375 -1.180 -0.654", "N#4": "-0.833 0.919 -0.655", "N#5": "2.352 1.370 -0.884"}, "largest_force_left_eV/Å": 0.008}, "electrons_in_r²SCAN": {"net_spin_μB": 1, "moments_in_the_atoms'_spheres_μB": {"N#5": 0.61}, "least_gap_within_one_spin_at_the_k_point_eV": 1.3, "energies_of_other_net_spins_above_it_unrelaxed_eV": {"3 μB": 1.83}}, "top_of_the_host's_phonon_bands_in_r²SCAN": "742 cm⁻¹, from the force constants of a perfect cell of 156 sites. Those lack the long-range field of the longest longitudinal optical waves, which may lie higher, or in a gap. Without that field a gap among the optical bands can also close, and a mode in it then isn't listed.", "local_modes": [{"r²SCAN_wavenumber_cm⁻¹": 1126, "degeneracy": 1, "lies": "52% above the host's phonon bands", "motion": "It mainly stretches N#2–N#1.", "shares_of_its_kinetic_energy": {"N#1": 0.61, "N#2": 0.34}, "moves_for_a_longest_of_1": {"N#1": "-0.19 -0.11 -0.98", "N#2": "0.11 0.06 0.73", "N#3": "0.06 -0.09 0.10", "N#4": "-0.05 0.10 0.10"}, "changes_of_bonds_with_those_moves": {"N#1–N#2": 1.74, "N#1–N#3": -0.45, "N#1–N#4": -0.44}, "direction_of_N#1's_move": "13° from the c axis", "isotopes_in_r²SCAN": [{"change": "¹⁵N in place of ¹⁴N at N#1", "wavenumber_cm⁻¹": 1103, "shift_cm⁻¹": -22.9}, {"change": "¹⁵N in place of ¹⁴N at N#2", "wavenumber_cm⁻¹": 1114, "shift_cm⁻¹": -12.4}], "by_method_cm⁻¹": {"r²SCAN": 1126, "HSE06": 1241, "PBEsol": 1125, "RPBE": 1053}, "methods'_range_as_%_of_their_mean": 16.5}, {"r²SCAN_wavenumber_cm⁻¹": 923, "degeneracy": 1, "lies": "24% above the host's phonon bands", "shares_of_its_kinetic_energy": {"N#1": 0.68, "N#2": 0.17, "N#3": 0.05, "N#4": 0.04}, "moves_for_a_longest_of_1": {"N#1": "-0.49 0.87 0.00", "N#2": "0.25 -0.44 0.02", "N#3": "0.16 -0.20 0.07", "N#4": "0.08 -0.23 -0.09"}, "changes_of_bonds_with_those_moves": {"N#1–N#3": 1.05, "N#1–N#4": -1.01}, "direction_of_N#1's_move": "90° from the c axis", "isotopes_in_r²SCAN": [{"change": "¹⁵N in place of ¹⁴N at N#1", "wavenumber_cm⁻¹": 902, "shift_cm⁻¹": -20.9}, {"change": "¹⁵N in place of ¹⁴N at N#2", "wavenumber_cm⁻¹": 918, "shift_cm⁻¹": -5.1}], "by_method_cm⁻¹": {"r²SCAN": 923, "HSE06": 973, "PBEsol": 923, "RPBE": 922}, "methods'_range_as_%_of_their_mean": 5.4}, {"r²SCAN_wavenumber_cm⁻¹": 869, "degeneracy": 1, "lies": "17% above the host's phonon bands", "shares_of_its_kinetic_energy": {"N#3": 0.31, "N#4": 0.3, "N#2": 0.25, "N#1": 0.12}, "moves_for_a_longest_of_1": {"N#1": "0.01 -0.03 0.61", "N#2": "0.19 0.14 0.87", "N#3": "0.16 -0.56 -0.82", "N#4": "-0.40 0.42 -0.79"}, "changes_of_bonds_with_those_moves": {"N#1–N#2": 0.3, "N#1–N#3": 1.15, "N#1–N#4": 1.2}, "isotopes_in_r²SCAN": [{"change": "¹⁵N in place of ¹⁴N at N#1", "wavenumber_cm⁻¹": 866, "shift_cm⁻¹": -3.7}], "by_method_cm⁻¹": {"r²SCAN": 869, "HSE06": 920, "PBEsol": 868, "RPBE": 858}, "methods'_range_as_%_of_their_mean": 7.1}, {"r²SCAN_wavenumber_cm⁻¹": 473, "degeneracy": 1, "lies": "in the gap between the host's phonon bands, from 342 to 538 cm⁻¹", "motion": "It's mostly a motion of other atoms, with under a tenth of its kinetic energy on N#1.", "shares_of_its_kinetic_energy": {"N#2": 0.35, "N#4": 0.29, "N#3": 0.29}, "moves_for_a_longest_of_1": {"N#1": "0.13 -0.19 0.00", "N#2": "0.48 -0.88 0.01", "N#3": "0.05 0.41 -0.81", "N#4": "-0.36 0.19 0.81"}, "changes_of_bonds_with_those_moves": {"N#1–N#3": -0.16, "N#1–N#4": 0.16}}, {"r²SCAN_wavenumber_cm⁻¹": 414, "degeneracy": 1, "lies": "in the gap between the host's phonon bands, from 342 to 538 cm⁻¹", "motion": "It's mostly a motion of other atoms, with under a tenth of its kinetic energy on N#1.", "shares_of_its_kinetic_energy": {"N#3": 0.53, "N#4": 0.34, "N#2": 0.04}, "moves_for_a_longest_of_1": {"N#1": "0.06 0.01 -0.02", "N#2": "-0.21 0.19 0.01", "N#3": "0.91 0.41 0.05", "N#4": "-0.64 -0.46 -0.10", "N#5": "-0.09 -0.03 0.03"}, "changes_of_bonds_with_those_moves": {"N#1–N#3": -0.14, "N#1–N#4": 0.14}}, {"r²SCAN_wavenumber_cm⁻¹": 405, "degeneracy": 1, "lies": "in the gap between the host's phonon bands, from 342 to 538 cm⁻¹", "motion": "It's mostly a motion of other atoms, with under a tenth of its kinetic energy on N#1.", "shares_of_its_kinetic_energy": {"N#4": 0.33, "N#2": 0.23, "N#3": 0.13, "N#5": 0.13, "N#1": 0.03}, "moves_for_a_longest_of_1": {"N#1": "-0.26 -0.16 0.10", "N#2": "0.69 0.44 -0.15", "N#3": "-0.54 -0.28 0.19", "N#4": "-0.83 -0.53 0.19", "N#5": "0.51 0.30 -0.22"}, "isotopes_in_r²SCAN": [{"change": "¹⁵N in place of ¹⁴N at N#1", "wavenumber_cm⁻¹": 404, "shift_cm⁻¹": -0.5}]}], "light_atoms_in_r²SCAN": [{"atom": "N#1", "neighbours_Å": {"N#2": 1.314, "N#3": 1.4, "N#4": 1.403}, "principal_axes": [{"axis": "0.18 0.11 0.98", "force_constant_eV/Å²": 46.3, "own_wavenumber_cm⁻¹": 948, "quartiles_cm⁻¹": [630, 1130, 1130]}, {"axis": "-0.49 0.87 -0.01", "force_constant_eV/Å²": 33.1, "own_wavenumber_cm⁻¹": 802, "quartiles_cm⁻¹": [630, 920, 920]}, {"axis": "0.85 0.48 -0.22", "force_constant_eV/Å²": 21.4, "own_wavenumber_cm⁻¹": 645, "quartiles_cm⁻¹": [400, 740, 740]}]}], "bonds_by_method_Å": {"N#1–N#2": {"r²SCAN": 1.314, "HSE06": 1.293, "PBEsol": 1.32, "RPBE": 1.34}}, "host_crystal": {"primitive_cell_Å": ["3.1839 0.0000 0.0000", "-1.5920 2.7574 0.0000", "0.0000 0.0000 5.1846"], "supercell_matrices": {"72 sites": [[-2, 1, 1], [2, -1, 1], [3, 3, 1]]}}, "run_times": ["r²SCAN relaxation, force constants and local modes, in VASP, in the small cell (72 atoms): 18,135 s on 16 vCPUs (AMD EPYC).", "HSE06 relaxation and displacements, in VASP, in the small cell (72 atoms): 7,099 s on 32 vCPUs (AMD EPYC).", "PBEsol relaxation and displacements, in VASP, in the small cell (72 atoms): 919 s on 16 vCPUs (AMD EPYC).", "RPBE relaxation and displacements, in VASP, in the small cell (72 atoms): 1,835 s on 16 vCPUs (AMD EPYC).", "r²SCAN single point at another spin, in VASP, in the small cell (72 atoms): 158 s on 16 vCPUs (AMD EPYC)."]}